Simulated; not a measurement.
{"property": "nucleation of a metal on a surface: a small cluster, flat against heaped", "metal": "Al", "atoms": 2, "substrate": "TiN(111), with a full layer of O in the places of the next N", "series": ["Al clusters on TiN(111), with a full layer of O in the places of the next N, by the number of atoms", "Clusters of 2 atoms on TiN(111), with a full layer of O in the places of the next N, by the metal", "Clusters of 2 Al atoms, by the substrate"], "slab": "The slab was cut from the bulk crystal, with 7 atomic layers, of which 4 are Ti. The lowest 3 are held at the bulk's places. A held layer of O covers its back. Its cell has 108 atoms. The full, ordered layer is an idealised ending.", "method": "Plane-wave PAW DFT, with a dipole correction, a 3×3 k-mesh and 0.15 eV of Gaussian smearing, from which the energies are extrapolated to none. r²SCAN+rVV10 (cutoff 570 eV) chose the structures. RPBE (510 eV) and PBEsol (510 eV) relaxed those again wherever they give a value, with no wider search. All are on r²SCAN+rVV10's lattice. In the DFT code each final energy had a search for lower electronic states with collinear spins, which doesn't try every magnetic order. There is no spin–orbit, zero-point or thermal term, and no vibrations were calculated. The free atom is in each method's lowest state, which needn't be the real atom's.", "search": "The learned potentials PET-MAD-S v1.6.0 and PET-OMat-S v1.0.0 (with D3) and a third one relaxed 350 random, grown and altered starts, and any that split or came within 4.3 Å of its periodic image was dropped. r²SCAN+rVV10 at 450 eV on a 2×2 k-mesh shifted off Γ began to relax 13 of their low structures, and went on with 3, of which 2 had the full settings. A potential also chose some of the relaxations' steps, but every structure here ends on DFT's own forces (at most 0.06 eV/Å, or 0.08 in the other relaxed methods).", "definitions": "A cluster is heaped if an atom sits on top of others, or stands over 1.2 Å above one and clearly further from the slab, so an upright one counts. Any other is called flat, and can be tilted, puckered or even three-dimensional. Either may be a saddle. One under which a bond of the slab has parted counts apart, as reacted. Reactions, alloying and defects weren't searched for. But for their difference, the energies are of the lower of flat and heaped, and a positive binding is a gain.", "known_errors": "This method missed our own marks against measurements. In r²SCAN+rVV10, dimers' binding on metals had a median error of 47% (0.09 eV; always guessing the measured median gives 34%), too strong in 6 of 14, with the right sign in 10 of 11 changes over 0.1 eV. Lone atoms' binding, nearly all on metals, had a median error of 26% (0.53 eV; always guessing the measured median gives 15%), too strong in 21 of 26, with the right sign in 48 of 62 changes over 0.1 eV. Whether the flat cluster of six is the lower gave the observed wetting in 50 of 59 pairs, and wrongly said 'wets' in 9 and 'does not wet' in 0, while guessing that metals alone are wetted gets 50. No nitride, silica or passivated face was among these. A search of twice the effort from another seed, on 25 random pairs of this sort, ended over 0.1 eV lower for 8 of 129 structures and as much higher for 1 (by at most 1.2 eV, or 11% of that one's binding against free atoms). It found 6 forms that the first hadn't, and missed 3. With a denser mesh (and a metal one layer thicker) or a wider sheet, the binding per atom of 12 clusters of four against free atoms moved by at most 0.09 eV (2%). Heaped less flat moved by at most 0.11 eV (10% of its mean size), but for one case whose new search missed the lowest heap, by 2.0 eV.", "energies_eV": {"heaped less flat, for the whole cluster (positive if flat is lower)": {"r²SCAN+rVV10": 1.23, "RPBE": 0.71, "PBEsol": 1.3}, "binding per atom, against lone adatoms": {"r²SCAN+rVV10": -0.2, "RPBE": -0.13, "PBEsol": -0.09}, "binding of the last atom, against a lone adatom": {"r²SCAN+rVV10": -0.4, "RPBE": -0.26, "PBEsol": -0.18}, "energy per atom over the bulk metal": {"r²SCAN+rVV10": 0.21, "RPBE": 0.28, "PBEsol": 0.16}, "binding per atom, against free atoms": {"r²SCAN+rVV10": 3.53, "RPBE": 2.88, "PBEsol": 3.65}}, "agreement_on_the_sign": {"heaped less flat, for the whole cluster (positive if flat is lower)": "all 3 methods agree", "binding per atom, against lone adatoms": "all 3 methods agree"}, "structures_in_r²SCAN+rVV10": {"surface_cell_ang": [[10.35, 0.0], [-5.17, 8.96]], "flat": {"shape": "a line", "raised_atoms": 0, "distances_between_neighbours_ang": [2.91], "each_atom's_nearest_in_the_slab_ang": ["O 1.83, O 1.84, O 1.91", "O 1.83, O 1.84, O 1.91"], "heights_over_the_clean_slab's_highest_atom_but_H_ang": [1.21, 1.21], "largest_move_of_a_slab_atom_but_H_ang": 0.34, "bader_charge_e": 3.57, "atoms'_Hirshfeld_moments_muB": [0.5, -0.5], "moment_of_the_cell_muB": 0.0, "work_function_eV": 4.58, "binding_within_the_cluster_lifted_off_and_frozen_eV": 1.58, "binding_of_that_frozen_cluster_to_the_slab_eV": 5.48, "distance_to_its_periodic_image_ang": 8.0, "atoms_from_its_middle_ang": ["Al -1.26 0.73 0.00", "Al 1.26 -0.73 0.00"], "nearest_slab_atoms_ang": ["O -0.53 2.04 -1.05", "O 2.04 0.56 -1.05", "O -2.81 0.66 -0.98", "O 1.98 -2.10 -0.98", "O -0.39 -0.68 -0.96", "Ti 3.04 -0.82 -2.24", "Ti -2.23 2.23 -2.24", "Ti 0.41 0.71 -2.36", "Ti 0.39 -2.39 -2.26", "Ti -2.26 -0.86 -2.26"]}, "heaped": {"shape": "a line", "raised_atoms": 1, "distances_between_neighbours_ang": [2.77], "each_atom's_nearest_in_the_slab_ang": ["O 4.03", "O 1.87, O 1.87, O 1.88"], "heights_over_the_clean_slab's_highest_atom_but_H_ang": [3.95, 1.19], "largest_move_of_a_slab_atom_but_H_ang": 0.22, "bader_charge_e": 1.88, "atoms'_Hirshfeld_moments_muB": [0.0, 0.0], "moment_of_the_cell_muB": 0.0, "work_function_eV": 4.33, "binding_within_the_cluster_lifted_off_and_frozen_eV": 1.63, "binding_of_that_frozen_cluster_to_the_slab_eV": 4.21, "distance_to_its_periodic_image_ang": 10.3, "atoms_from_its_middle_ang": ["Al -0.12 0.02 1.38", "Al 0.12 -0.02 -1.38"], "nearest_slab_atoms_ang": ["O 0.90 1.33 -2.42", "O 0.90 -1.38 -2.42", "O -1.45 -0.02 -2.42", "Ti -0.77 1.51 -3.63", "Ti 1.89 -0.02 -3.63", "Ti -0.77 -1.56 -3.63", "N 0.12 -0.03 -4.78"]}}, "lone_adatom": {"binding_against_the_free_atom_eV": {"r²SCAN+rVV10": 3.73, "RPBE": 3.01, "PBEsol": 3.74}, "in_r²SCAN+rVV10": {"each_atom's_nearest_in_the_slab_ang": ["O 1.86, O 1.86, O 1.86"], "heights_over_the_clean_slab's_highest_atom_but_H_ang": [1.17], "largest_move_of_a_slab_atom_but_H_ang": 0.23, "bader_charge_e": 1.81, "atoms'_Hirshfeld_moments_muB": [0.7], "moment_of_the_cell_muB": 0.9, "work_function_eV": 5.03}}, "free_atom's_unpaired_electrons": {"r²SCAN+rVV10": 1.0, "RPBE": 1.0, "PBEsol": 1.0}, "bulk_metal_cohesive_energy_eV": {"r²SCAN+rVV10": 3.74, "RPBE": 3.16, "PBEsol": 3.81}, "clean_slab_in_r²SCAN+rVV10": {"work_function_eV": 5.64}, "run_times": ["relaxations with a learned potential, and not DFT, 6 runs (109 to 110 atoms): 1 to 10 s each on one shared H100.", "search for a cluster's structures on the learned potential PET-MAD-S v1.6.0, 2 runs (109 to 110 atoms): 228 to 497 s each on 8 vCPUs (AMD EPYC, Intel Xeon).", "search for a cluster's structures on the learned potential PET-OMat-S v1.0.0, 2 runs (109 to 110 atoms): 220 to 300 s each on 8 vCPUs (AMD EPYC, Intel Xeon).", "r²SCAN+rVV10 points of a first look at a cluster, in the DFT code, 8 runs (109 to 110 atoms): 71 to 200 s each on 8 vCPUs (AMD EPYC, AMD EPYC 9755, Intel Xeon).", "r²SCAN+rVV10 points of a first look at a cluster (first steps chosen on PET-MAD-S v1.6.0, corrected to them), in the DFT code, 6 runs (109 to 110 atoms): 85 to 415 s each on 8 vCPUs (AMD EPYC, AMD EPYC 9755, Intel Xeon).", "r²SCAN+rVV10 points of a first look at a cluster (first steps chosen on PET-OMat-S v1.0.0, corrected to them), in the DFT code, 7 runs (109 to 110 atoms): 84 to 278 s each on 8 vCPUs (AMD EPYC, AMD EPYC 9755, Intel Xeon).", "r²SCAN+rVV10 points that relax a cluster (first steps chosen on PET-OMat-S v1.0.0, corrected to them), in the DFT code (110 atoms): 353 s on 8 vCPUs (Intel Xeon).", "r²SCAN+rVV10 points that relax a cluster, with the search for lower states (first steps chosen on PET-OMat-S v1.0.0, corrected to them), in the DFT code (110 atoms): 2,160 s on 32 vCPUs (AMD EPYC 9755).", "r²SCAN+rVV10 points that relax a cluster, with the search for lower states (first steps chosen on PET-MAD-S v1.6.0, corrected to them), in the DFT code, 2 runs (109 to 110 atoms): 1,569 to 2,121 s each on 32 vCPUs (AMD EPYC 9755).", "RPBE points that relax a cluster, with the search for lower states (first steps chosen on PET-OMat-S v1.0.0, corrected to them), in the DFT code (110 atoms): 865 s on 32 vCPUs (Intel Xeon).", "PBEsol points that relax a cluster, with the search for lower states (first steps chosen on PET-OMat-S v1.0.0, corrected to them), in the DFT code (110 atoms): 471 s on 32 vCPUs (AMD EPYC).", "r²SCAN+rVV10 single points of a cluster lifted off its slab, with the search for lower states, in the DFT code, 2 runs (2 atoms): 223 to 516 s each on 8 vCPUs (Intel Xeon).", "RPBE points that relax a cluster, with the search for lower states (first steps chosen on PET-MAD-S v1.6.0, corrected to them), in the DFT code, 2 runs (109 to 110 atoms): 575 to 581 s each on 32 vCPUs (AMD EPYC, Intel Xeon).", "PBEsol points that relax a cluster, with the search for lower states (first steps chosen on PET-MAD-S v1.6.0, corrected to them), in the DFT code, 2 runs (109 to 110 atoms): 197 to 351 s each on 32 vCPUs (AMD EPYC 9755, Intel Xeon).", "r²SCAN+rVV10 relaxation of a clean slab (108 atoms): 559 s on 16 vCPUs (AMD EPYC).", "test of whether clusters break a slab's bonds, on the learned potential PET-MAD-S v1.6.0 (112 atoms): 170 s on 4 vCPUs (AMD EPYC).", "test of whether clusters break a slab's bonds, on the learned potential PET-OMat-S v1.0.0 (112 atoms): 113 s on 4 vCPUs (AMD EPYC).", "drawing of a cluster's random starts, 14 runs (109 to 114 atoms): 2 to 4 s each on 4 vCPUs (AMD EPYC, Intel Xeon).", "r²SCAN+rVV10 points that relax a cluster (first steps chosen on PET-MAD-S v1.6.0, corrected to them), in the DFT code (109 atoms): 121 s on 8 vCPUs (AMD EPYC).", "RPBE relaxation of a clean slab, 2 runs (108 atoms): 32 to 301 s each on 16 vCPUs (AMD EPYC).", "PBEsol relaxation of a clean slab, 2 runs (108 atoms): 33 to 298 s each on 16 vCPUs (AMD EPYC).", "r²SCAN+rVV10 single point of a clean slab, with the search for lower states, in the DFT code (108 atoms): 525 s on 16 vCPUs (AMD EPYC).", "r²SCAN+rVV10 states of a free atom in the DFT code (1 atoms): 332 s on 8 vCPUs (AMD EPYC).", "r²SCAN+rVV10 relaxation of a bulk metal in the DFT code (1 atoms): 8 s on 8 vCPUs (AMD EPYC).", "RPBE single point of a clean slab, with the search for lower states, in the DFT code (108 atoms): 273 s on 16 vCPUs (AMD EPYC).", "RPBE states of a free atom in the DFT code (1 atoms): 42 s on 8 vCPUs (AMD EPYC).", "RPBE relaxation of a bulk metal in the DFT code (1 atoms): 9 s on 8 vCPUs (AMD EPYC).", "PBEsol single point of a clean slab, with the search for lower states, in the DFT code (108 atoms): 321 s on 16 vCPUs (AMD EPYC).", "PBEsol states of a free atom in the DFT code (1 atoms): 78 s on 8 vCPUs (AMD EPYC).", "PBEsol relaxation of a bulk metal in the DFT code (1 atoms): 6 s on 8 vCPUs (AMD EPYC)."]}